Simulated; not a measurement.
{"material": "P6₃mc ZnO(11-20) on P4/nmm TmOI(001)", "family": "junctions of semiconductors and insulators", "design": {"substrate": "TmOI", "film": "ZnO", "fit": 1}, "method": "One abrupt interface between two stoichiometric slabs in vacuum, at 0 K, with the film strained to the substrate. Indices are on the axes of each space group's standard setting. Each crystal was relaxed beforehand in r²SCAN+rVV10 in VASP. The learned potential PET-MAD ranked its faces and endings, and with D3 chose the arrangement, and but for magnetic metals and some other magnets set the film's thinning and inner displacements and each slab's far face, which DFT holds as they are. r²SCAN+rVV10 in our DFT code (PAW, 480 eV, dipole correction) relaxed up to 6 Å on each side of the interface, and the same atoms of each slab alone, for up to three pairs of endings. The values are those of the pair with the highest work of separation less the cost of its two cuts, which is the potential's less what the bare slabs gain in DFT. Band edges are those of the unstrained bulk crystals in HSE06, plus any spin–orbit shift from r²SCAN in VASP, lined up by the atoms' potentials in each slab's middle, and followed to the interface along any field there.", "check_against_measurements": {"summary": "The valence offsets were compared with published measurements on 103 pairs, whatever face was measured, and the conduction offsets on 40, many of them derived from measured gaps. They were 0.91 and 0.93 eV off (root mean square). Half of the valence offsets were within 0.38 eV, but 19 missed by over 1 eV, and the worst by 3.9 eV. Sorted afterwards, those with a face that is said to be made neutral by a partly filled plane, or with a warning of a field, did no better than predicting no change, and those with a gap of over 6 eV were about 1.2 eV off. The work and the dipole are unchecked. About a fifth of the library was added after this comparison: most of its magnets, ordered alloys and semimetals, every crystal of over 24 atoms, and those with Pr, Nd or a noble gas.", "properties": {"valence offset": {"bar": "missed, with a mean error in a change of 0.92 eV, against a bar of 0.35 and 1.76 for predicting no change", "least_change_taken_as_resolved": "0.95 eV"}, "conduction offset": {"bar": "missed, with a mean error in a change of 0.70 eV, against a bar of 0.35 and 1.42 for predicting no change", "least_change_taken_as_resolved": "0.95 eV"}}}, "known_limit": "Where our DFT code holds a lanthanide's 4f shell in the core, it uses pslibrary's PAW files with an added f projector. That projector was set by agreement with VASP, so a repeat in VASP isn't wholly independent.", "warnings": ["The 4f electrons of Tm are held in the core, as for a trivalent atom, by pslibrary's PAW files with an added f projector that was set by agreement with VASP.", "Nothing tests how far the two crystals would react in time, or whether this interface could be grown. Other faces, endings or oxygen contents can give very different values."], "substrate": {"formula": "TmOI", "space_group": "P4/nmm", "lattice_lengths_A": [3.853, 3.853, 9.14], "face": "(001)", "cells_in_the_ending": 1, "outer_planes_before_relaxing": "I, Tm at 1.9 Å, O₂ at 3.0 Å", "on_the_relaxed_bare_face": "each element's outermost atom lies at a depth of 0.0 Å for I, 1.9 Å for Tm and 2.9 Å for O", "hse06_gap_eV": 4.01, "r2scan_rvv10_gap_without_spin_orbit_coupling_eV": 3.72, "spin_orbit_coupling_included": true, "bare_ionisation_energy_eV": 6.48, "bare_electron_affinity_eV": 2.47}, "film": {"formula": "ZnO", "space_group": "P6_3mc", "lattice_lengths_A": [3.232, 3.232, 5.202], "face": "(11-20)", "cells_in_the_ending": 1, "outer_planes_before_relaxing": "Zn₂O₂, Zn₂O₂ at 1.6 Å", "on_the_relaxed_bare_face": "each element's outermost atom lies at a depth of 0.0 Å for O and 0.2 Å for Zn", "note": "The lattice lengths are the unstrained crystal's, and the bare levels the strained film's.", "hse06_gap_eV": 2.52, "r2scan_rvv10_gap_without_spin_orbit_coupling_eV": 1.19, "spin_orbit_coupling_included": true, "bare_ionisation_energy_eV": 7.17, "bare_electron_affinity_eV": 4.65}, "fit": "1 cell of ZnO(11-20) on 2 of TmOI(001), with [1-100] along [110], in 29.7 Å² and 80 atoms; the film is strained by +4.7% and −2.7% in the plane and −0.8% along its normal", "values": {"valence_offset_eV": 0.29, "conduction_offset_eV": -1.2, "work_of_separation_J_per_m2": 0.47, "shortest_distance_across_A": 3.01, "interface_dipole_eV": 0.98, "alignment": "straddling (type I), with the lower conduction edge in ZnO and the higher valence edge in ZnO"}, "standard_errors": {}, "definitions": {"valence_offset_eV": "The film's valence edge less the substrate's.", "conduction_offset_eV": "The film's conduction edge less the substrate's.", "work_of_separation_J_per_m2": "The energy to part the interface into two relaxed slabs, with the film still strained.", "shortest_distance_across_A": "The shortest distance between an atom of the substrate and one of the film.", "interface_dipole_eV": "How far joining raises the film's levels against the substrate's, from where a common vacuum level puts them."}, "search": ["the learned potential PET-MAD, with D3's dispersion, relaxed 32 placings, and has a work of separation of 0.48 J/m² for this one", "TmOI ends, before relaxing and in one cell of its face, in I, Tm at 1.9 Å, O₂ at 3.0 Å", "ZnO ends, before relaxing and in one cell of its face, in Zn₂O₂, Zn₂O₂ at 1.6 Å", "the potential has no spin, and was given Y in place of Tm"], "other_endings": [], "bonding": "shortest distance across 3.01 Å (Zn–I, the film's atom first); contacts within 1.17 times their covalent radii and 0.7 Å of both atoms' shortest: Zn–I 6.7 per nm² at 3.01 Å", "structure": {"cell_A": [[3.853, 3.853, 0.0], [-3.853, 3.853, 0.0], [0.0, 0.0, 51.84]], "symbols": "I Tm O O Tm I I Tm O O Tm I I Tm O O Tm I I Tm O O Tm I Zn Zn O O Zn Zn O O Zn Zn O O Zn Zn O O Zn Zn O O Zn Zn O O Zn Zn O O Zn Zn O O Zn Zn O O Zn Zn O O Zn Zn O O Zn Zn O O Zn Zn O O Zn Zn O O", "substrate_atoms": 24, "positions_from_the_learned_potential_A": [[-1.93, 3.85, 6.66], [0.0, 1.92, 8.58], [0.0, 7.7, 9.7], [-1.93, 5.78, 9.7], [-1.93, 3.85, 10.81], [0.0, 1.93, 12.7], [-1.93, 3.85, 15.94], [-0.0, 1.93, 17.85], [3.85, 3.85, 18.97], [1.92, 1.93, 18.96], [-1.93, 3.85, 20.07], [0.02, 1.96, 21.96], [1.93, 3.85, 6.66], [0.0, 5.78, 8.58], [0.0, 3.85, 9.7], [1.93, 5.78, 9.7], [1.93, 3.85, 10.81], [0.0, 5.78, 12.7], [1.93, 3.85, 15.94], [-0.0, 5.78, 17.85], [-0.0, 3.85, 18.96], [1.92, 5.78, 18.97], [1.93, 3.85, 20.07], [-0.04, 5.75, 21.96], [0.67, 4.14, 44.95], [-2.21, 5.11, 44.94], [-0.42, 5.62, 45.18], [0.17, 2.35, 45.18], [-1.01, 2.24, 43.64], [-0.31, 6.79, 43.64], [-2.35, 3.7, 43.6], [2.08, 4.28, 43.6], [0.93, 4.19, 41.97], [-2.26, 4.85, 41.97], [-0.45, 5.62, 42.0], [0.16, 2.37, 42.0], [-0.97, 2.27, 40.4], [-0.34, 6.75, 40.4], [-2.38, 3.68, 40.4], [2.1, 4.3, 40.4], [0.95, 4.19, 38.79], [-2.27, 4.82, 38.79], [-0.45, 5.6, 38.79], [0.18, 2.38, 38.79], [-0.97, 2.27, 37.19], [-0.34, 6.75, 37.19], [-2.38, 3.68, 37.19], [2.1, 4.3, 37.19], [0.95, 4.19, 35.59], [-2.27, 4.82, 35.59], [-0.45, 5.6, 35.59], [0.18, 2.38, 35.59], [-0.97, 2.27, 33.99], [-0.34, 6.75, 33.99], [-2.38, 3.68, 33.98], [2.1, 4.3, 33.99], [0.95, 4.19, 32.38], [-2.27, 4.82, 32.38], [-0.45, 5.6, 32.38], [0.18, 2.38, 32.38], [-0.97, 2.27, 30.78], [-0.34, 6.75, 30.78], [-2.38, 3.68, 30.78], [2.1, 4.3, 30.78], [0.95, 4.19, 29.18], [-2.26, 4.83, 29.18], [-0.44, 5.6, 29.19], [0.18, 2.37, 29.19], [-0.99, 2.25, 27.61], [-0.33, 6.77, 27.61], [-2.36, 3.69, 27.58], [2.09, 4.29, 27.58], [0.93, 4.16, 25.94], [-2.23, 4.86, 25.95], [-0.42, 5.61, 25.99], [0.17, 2.35, 25.99], [-1.2, 2.21, 24.6], [-0.28, 6.98, 24.6], [-2.33, 3.69, 24.41], [2.1, 4.26, 24.4]], "relaxed_positions_A": [[-1.93, 3.85, 6.66], [0.0, 1.92, 8.58], [0.0, 7.7, 9.7], [-1.93, 5.78, 9.7], [-1.93, 3.85, 10.81], [0.0, 1.93, 12.7], [-1.93, 3.85, 15.94], [-0.0, 1.93, 17.84], [3.85, 3.86, 18.9], [1.92, 1.93, 18.89], [-1.93, 3.85, 19.96], [0.01, 1.96, 21.82], [1.93, 3.85, 6.66], [0.0, 5.78, 8.58], [0.0, 3.85, 9.7], [1.93, 5.78, 9.7], [1.93, 3.85, 10.81], [0.0, 5.78, 12.7], [1.93, 3.85, 15.94], [-0.0, 5.78, 17.84], [-0.0, 3.86, 18.89], [1.92, 5.78, 18.9], [1.92, 3.85, 19.96], [-0.03, 5.77, 21.82], [0.68, 4.14, 44.92], [-2.21, 5.11, 44.92], [-0.42, 5.61, 45.16], [0.17, 2.35, 45.15], [-1.01, 2.23, 43.61], [-0.3, 6.79, 43.61], [-2.35, 3.69, 43.57], [2.09, 4.28, 43.57], [0.94, 4.18, 41.95], [-2.26, 4.84, 41.95], [-0.44, 5.62, 41.98], [0.16, 2.37, 41.98], [-0.97, 2.26, 40.37], [-0.33, 6.75, 40.37], [-2.37, 3.67, 40.37], [2.11, 4.3, 40.37], [0.96, 4.19, 38.77], [-2.26, 4.82, 38.77], [-0.44, 5.6, 38.77], [0.18, 2.37, 38.77], [-0.97, 2.26, 37.17], [-0.33, 6.75, 37.17], [-2.37, 3.67, 37.17], [2.11, 4.3, 37.17], [0.96, 4.19, 35.56], [-2.26, 4.82, 35.56], [-0.44, 5.6, 35.56], [0.18, 2.37, 35.56], [-0.97, 2.26, 33.96], [-0.33, 6.75, 33.96], [-2.37, 3.67, 33.96], [2.11, 4.3, 33.96], [0.96, 4.19, 32.36], [-2.26, 4.82, 32.36], [-0.44, 5.6, 32.36], [0.18, 2.37, 32.36], [-0.97, 2.26, 30.76], [-0.33, 6.75, 30.76], [-2.37, 3.67, 30.76], [2.11, 4.3, 30.76], [0.96, 4.18, 29.15], [-2.26, 4.82, 29.15], [-0.44, 5.59, 29.16], [0.19, 2.37, 29.16], [-0.98, 2.25, 27.58], [-0.32, 6.76, 27.58], [-2.35, 3.68, 27.55], [2.1, 4.28, 27.55], [0.93, 4.15, 25.92], [-2.22, 4.85, 25.92], [-0.41, 5.61, 25.96], [0.17, 2.34, 25.96], [-1.2, 2.2, 24.57], [-0.27, 6.98, 24.57], [-2.32, 3.68, 24.37], [2.1, 4.25, 24.37]], "largest_force_eV_per_A": 0.023}, "notes_on_the_results": {"warnings": ["In the slab of TmOI, the elements' potentials have shifted from the bulk's by amounts that differ by 0.31 eV, and their mean places its edges."]}, "run_times": ["structure search with the learned potential PET-MAD and D3 (80 atoms): 142 s on 16 vCPUs (Intel Xeon).", "r²SCAN+rVV10 potentials and edges of a bulk crystal in our DFT code, 2 runs (4 to 6 atoms): 4 to 6 s each on 16 vCPUs (AMD EPYC).", "HSE06 band edges of a bulk crystal in our DFT code (6 atoms): 29 s on 16 vCPUs (AMD EPYC).", "HSE06 band edges of a bulk crystal in our DFT code (4 atoms): 13 s on 16 vCPUs (Intel Xeon).", "r²SCAN+rVV10 relaxation of a slab in our DFT code, 3 runs (24 to 80 atoms): 30 to 379 s each on 16 vCPUs (AMD EPYC, Intel Xeon).", "r²SCAN+rVV10 single point of a slab in our DFT code, 3 runs (24 to 80 atoms): 11 to 76 s each on 16 vCPUs (AMD EPYC, Intel Xeon)."]}